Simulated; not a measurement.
{"material": "P31c Si₃N₄(10-10) on I-4 Cu₂ZnSnSe₄(001)", "family": "junctions of semiconductors and insulators", "design": {"substrate": "Cu2ZnSnSe4", "film": "Si3N4 P31c", "fit": 1}, "method": "One abrupt interface between two stoichiometric slabs in vacuum, at 0 K, with the film strained to the substrate. Indices are on the axes of each space group's standard setting. Each crystal was relaxed beforehand in r²SCAN+rVV10 in VASP. The learned potential PET-MAD ranked its faces and endings, and with D3 chose the arrangement, and but for magnetic metals and some other magnets set the film's thinning and inner displacements and each slab's far face, which DFT holds as they are. r²SCAN+rVV10 in our DFT code (PAW, 480 eV, dipole correction) relaxed up to 6 Å on each side of the interface, and the same atoms of each slab alone, for up to three pairs of endings. The values are those of the pair with the highest work of separation less the cost of its two cuts, which is the potential's less what the bare slabs gain in DFT. Band edges are those of the unstrained bulk crystals in HSE06, plus any spin–orbit shift from r²SCAN in VASP, lined up by the atoms' potentials in each slab's middle, and followed to the interface along any field there.", "check_against_measurements": {"summary": "The valence offsets were compared with published measurements on 103 pairs, whatever face was measured, and the conduction offsets on 40, many of them derived from measured gaps. They were 0.91 and 0.93 eV off (root mean square). Half of the valence offsets were within 0.38 eV, but 19 missed by over 1 eV, and the worst by 3.9 eV. Sorted afterwards, those with a face that is said to be made neutral by a partly filled plane, or with a warning of a field, did no better than predicting no change, and those with a gap of over 6 eV were about 1.2 eV off. The work and the dipole are unchecked. About a fifth of the library was added after this comparison: most of its magnets, ordered alloys and semimetals, every crystal of over 24 atoms, and those with Pr, Nd or a noble gas.", "properties": {"valence offset": {"bar": "missed, with a mean error in a change of 0.92 eV, against a bar of 0.35 and 1.76 for predicting no change", "least_change_taken_as_resolved": "0.95 eV"}, "conduction offset": {"bar": "missed, with a mean error in a change of 0.70 eV, against a bar of 0.35 and 1.42 for predicting no change", "least_change_taken_as_resolved": "0.95 eV"}}}, "warnings": ["Only those faces of Si₃N₄ that have small cells were tried, so it may have one of lower energy.", "Nothing tests how far the two crystals would react in time, or whether this interface could be grown. Other faces, endings or oxygen contents can give very different values."], "caution": "Some of these results are doubtful; see the notes after them.", "substrate": {"formula": "Cu2ZnSnSe4", "space_group": "I-4", "lattice_lengths_A": [5.678, 5.678, 11.33], "face": "(001)", "cells_in_the_ending": 2, "outer_planes_before_relaxing": "CuSn, Se₄ at 1.5 Å, Cu₂Zn₂ at 2.8 Å", "on_the_relaxed_bare_face": "each element's outermost atom lies at a depth of 0.0 Å for Sn, 0.5 Å for Cu, 0.5 Å for Se and 1.8 Å for Zn", "hse06_gap_eV": 0.76, "r2scan_rvv10_gap_without_spin_orbit_coupling_eV": 0.08, "spin_orbit_coupling_included": true, "bare_ionisation_energy_eV": 5.9, "bare_electron_affinity_eV": 5.14}, "film": {"formula": "Si3N4", "space_group": "P31c", "lattice_lengths_A": [7.744, 7.744, 5.614], "face": "(10-10)", "cells_in_the_ending": 1, "outer_planes_before_relaxing": "Si, SiN at 0.7 Å, N₄ at 1.2 Å, Si at 1.7 Å (the cut goes through a plane of Si₂, and leaves it partly filled, with Si)", "on_the_relaxed_bare_face": "each element's outermost atom lies at a depth of 0.0 Å for Si and 0.2 Å for N", "note": "The lattice lengths are the unstrained crystal's, and the bare levels the strained film's.", "hse06_gap_eV": 6.14, "r2scan_rvv10_gap_without_spin_orbit_coupling_eV": 5.31, "spin_orbit_coupling_included": false, "bare_ionisation_energy_eV": 6.52, "bare_electron_affinity_eV": 0.38}, "fit": "3 cells of Si₃N₄(10-10) on 4 of Cu₂ZnSnSe₄(001), with [1-210] along [110], in 129.0 Å² and 380 atoms; the film is strained by +3.7% and −4.6% in the plane and +0.2% along its normal", "values": {"valence_offset_eV": -1.25, "conduction_offset_eV": 4.13, "work_of_separation_J_per_m2": 1.61, "shortest_distance_across_A": 1.89, "interface_dipole_eV": -0.63, "alignment": "straddling (type I), with the lower conduction edge in Cu₂ZnSnSe₄ and the higher valence edge in Cu₂ZnSnSe₄"}, "standard_errors": {}, "definitions": {"valence_offset_eV": "The film's valence edge less the substrate's.", "conduction_offset_eV": "The film's conduction edge less the substrate's.", "work_of_separation_J_per_m2": "The energy to part the interface into two relaxed slabs, with the film still strained.", "shortest_distance_across_A": "The shortest distance between an atom of the substrate and one of the film.", "interface_dipole_eV": "How far joining raises the film's levels against the substrate's, from where a common vacuum level puts them."}, "search": ["the learned potential PET-MAD, with D3's dispersion, relaxed 64 placings of 4 pairs of endings, and has a work of separation of 1.69 J/m² for this one", "Cu₂ZnSnSe₄(001) is made neutral by a partly filled outer plane, and ends, before relaxing and in 2 cells of its face, in CuSn, Se₄ at 1.5 Å, Cu₂Zn₂ at 2.8 Å", "Si₃N₄ ends, before relaxing and in one cell of its face, in Si, SiN at 0.7 Å, N₄ at 1.2 Å, Si at 1.7 Å (the cut goes through a plane of Si₂, and leaves it partly filled, with Si)"], "other_endings": ["in the same DFT with Cu₂ZnSnSe₄ ending in CuZn, Se₄ at 1.4 Å, Cu₂Sn₂ at 2.8 Å, which ranks 0.30 J/m² behind: valence offset −1.19 eV, conduction offset +4.19 eV, dipole −0.08 eV and work of separation 1.15 J/m², with a bare ionisation energy of 5.40 eV for Cu₂ZnSnSe₄ and N–Zn nearest across (its joined cell's furthest atom, of Zn, moved 2.68 Å; less sure, for next to no gap in the joined cell, states deep in a bare slab's gap, a rearranged joined cell, a rearranged bare slab and the start of a reaction or of mixing)", "in the same DFT with Cu₂ZnSnSe₄ ending in CuZn, Se₄ at 1.4 Å, Cu₂Sn₂ at 2.8 Å and Si₃N₄ ending in N₂, Si₂N at 0.5 Å, Si at 1.1 Å, Si at 1.7 Å (the cut goes through a plane of N₄, and leaves it partly filled, with N₂), which ranks 1.12 J/m² behind: valence offset −1.97 eV, conduction offset +3.41 eV, dipole +1.05 eV and work of separation 0.42 J/m², with a bare ionisation energy of 5.40 eV for Cu₂ZnSnSe₄, a bare ionisation energy of 8.42 eV for Si₃N₄ and N–Cu nearest across (its joined cell's furthest atom, of N, moved 1.37 Å; less sure, for next to no gap in the joined cell, a rearranged joined cell and a rearranged bare slab)"], "bonding": "shortest distance across 1.89 Å (N–Cu, the film's atom first); contacts within 1.17 times their covalent radii and 0.7 Å of both atoms' shortest: N–Cu 2.3 per nm² at 1.89–2.01 Å, N–Sn 3.9 per nm² at 2.08–2.18 Å, Si–Se 5.4 per nm² at 2.32–2.43 Å, Si–Sn 0.8 per nm² at 2.78 Å", "structure": {"cell_A": [[5.678, 5.678, 0.0], [-11.357, 11.357, 0.0], [0.0, 0.0, 56.0]], "symbols": "Cu Sn Se Se Se Se Cu Zn Cu Zn Se Se Se Se Cu Sn Cu Sn Se Se Se Se Cu Zn Cu Zn Se Se Se Se Cu Sn Cu Sn Se Se Se Se Cu Zn Cu Zn Se Se Se Se Cu Sn Cu Sn Se Se Se Se Cu Zn Cu Zn Se Se Se Se Cu Sn Cu Sn Se Se Se Se Cu Zn Cu Zn Se Se Se Se Cu Sn Cu Sn Se Se Se Se Cu Zn Cu Zn Se Se Se Se Cu Sn Cu Sn Se Se Se Se Cu Zn Cu Zn Se Se Se Se Cu Sn Cu Sn Se Se Se Se Cu Zn Cu Zn Se Se Se Se Cu Sn Si Si N N N N N Si Si Si Si N N N N N N Si Si Si Si N N N N N Si Si Si Si N N N N N Si Si Si Si N N N N N N Si Si Si Si N N N N N Si Si Si Si N N N N N Si Si Si Si N N N N N N Si Si Si Si N N N N N Si Si Si Si N N N N N Si Si Si Si N N N N N N Si Si Si Si N N N N N Si Si Si Si N N N N N Si Si Si Si N N N N N N Si Si Si Si N N N N N Si Si Si Si N N N N N Si Si Si Si N N N N N N Si Si Si Si N N N N N Si Si Si Si N N N N N Si Si Si Si N N N N N N Si Si Si Si N N N N N Si Si Si Si N N N N N Si Si Si Si N N N N N N Si Si Si Si N N N N N Si Si Si Si N N N N N Si Si Si Si N N N N N N Si Si Si Si N N N N N Si Si", "substrate_atoms": 128, "positions_from_the_learned_potential_A": [[2.2, 5.09, 8.78], [-0.95, 7.68, 6.94], [4.33, 4.4, 8.04], [-3.67, 6.54, 8.16], [-2.01, 4.74, 8.17], [1.36, 7.19, 8.19], [-2.69, 8.42, 9.37], [-5.53, 5.64, 9.55], [-2.83, 2.93, 9.56], [-0.18, 5.69, 9.54], [1.36, 9.81, 11.03], [-1.32, 1.53, 10.84], [1.36, 4.11, 10.85], [-1.36, 7.23, 11.02], [-0.0, 2.84, 12.41], [-2.84, 5.68, 12.41], [0.0, 8.52, 12.41], [2.84, 5.68, 12.41], [1.32, 1.47, 13.89], [-1.32, 9.88, 13.89], [1.32, 7.15, 13.89], [-1.32, 4.21, 13.89], [-5.68, 5.68, 15.24], [-2.84, 8.52, 15.24], [0.0, 5.68, 15.24], [-2.84, 2.84, 15.24], [-1.47, 7.0, 16.6], [1.47, 4.36, 16.6], [4.21, 7.0, 16.6], [-4.21, 4.36, 16.6], [2.84, 5.68, 18.08], [0.0, 8.52, 18.08], [-2.84, 5.68, 18.08], [0.0, 2.84, 18.08], [4.16, 4.31, 19.55], [-4.16, 7.04, 19.55], [-1.52, 4.31, 19.55], [1.52, 7.04, 19.55], [-2.84, 8.52, 20.91], [-5.68, 5.68, 20.91], [2.84, 8.52, 20.91], [0.0, 5.68, 20.91], [1.37, 9.84, 22.27], [-1.37, 1.52, 22.27], [1.37, 4.16, 22.27], [-1.37, 7.2, 22.27], [0.13, 2.7, 23.76], [-2.87, 5.68, 23.75], [-0.0, 8.54, 23.68], [2.87, 5.68, 23.72], [1.44, 1.59, 25.44], [-1.36, 9.76, 25.16], [1.25, 7.12, 25.11], [-1.36, 4.06, 25.07], [0.08, 0.13, 26.9], [-2.83, 8.2, 26.52], [-0.15, 5.63, 26.34], [2.74, 8.51, 26.44], [-1.51, 6.77, 27.82], [1.43, 4.65, 27.81], [3.99, 7.15, 28.01], [-4.25, 4.28, 27.86], [-2.75, 5.44, 29.37], [0.69, 2.37, 29.46], [-3.47, 10.76, 8.78], [-6.63, 13.36, 6.94], [-1.35, 10.08, 8.04], [-9.35, 12.22, 8.16], [-7.69, 10.42, 8.17], [-4.32, 12.87, 8.19], [-8.37, 14.1, 9.37], [-11.21, 11.32, 9.55], [-8.51, 8.61, 9.56], [-5.86, 11.37, 9.54], [-4.32, 15.48, 11.03], [-7.0, 7.21, 10.84], [-4.31, 9.79, 10.85], [-7.03, 12.91, 11.02], [-5.68, 8.52, 12.41], [-8.52, 11.36, 12.41], [-5.68, 14.2, 12.41], [-2.84, 11.36, 12.41], [-4.36, 7.15, 13.89], [-7.0, 15.56, 13.89], [-4.36, 12.83, 13.89], [-7.0, 9.88, 13.89], [-11.36, 11.36, 15.24], [-8.52, 14.2, 15.24], [-5.68, 11.36, 15.24], [-8.52, 8.52, 15.24], [-7.15, 12.68, 16.6], [-4.21, 10.04, 16.6], [-1.47, 12.68, 16.6], [-9.88, 10.04, 16.6], [-2.84, 11.36, 18.08], [-5.68, 14.2, 18.08], [-8.52, 11.36, 18.08], [-5.68, 8.52, 18.08], [-1.52, 9.99, 19.55], [-9.84, 12.72, 19.55], [-7.2, 9.99, 19.55], [-4.16, 12.72, 19.55], [-8.52, 14.2, 20.91], [-11.36, 11.36, 20.91], [-2.84, 14.2, 20.91], [-5.68, 11.36, 20.91], [-4.31, 15.52, 22.27], [-7.04, 7.2, 22.27], [-4.31, 9.84, 22.27], [-7.04, 12.87, 22.27], [-5.72, 8.56, 23.74], [-8.53, 11.4, 23.81], [-5.63, 14.15, 23.76], [-2.84, 11.35, 23.77], [-4.51, 7.08, 25.18], [-6.78, 15.77, 25.16], [-4.49, 12.65, 25.25], [-7.04, 9.84, 25.3], [-0.13, 11.22, 26.56], [3.01, 3.24, 26.56], [-6.01, 10.99, 27.15], [-3.01, 14.11, 26.48], [-6.8, 13.18, 27.81], [-3.62, 9.99, 27.89], [-1.56, 12.73, 27.89], [-9.78, 9.97, 28.11], [-7.95, 11.34, 29.03], [-6.39, 9.35, 29.22], [-3.94, 11.52, 49.06], [-4.72, 14.71, 48.35], [-6.33, 14.4, 48.87], [-4.11, 13.05, 48.54], [-9.65, 10.41, 48.7], [2.59, 2.72, 48.56], [-7.3, 11.69, 48.18], [-7.33, 13.3, 47.91], [-6.16, 10.74, 47.38], [-4.1, 12.88, 46.73], [-8.63, 10.77, 47.46], [-7.37, 9.69, 46.75], [-4.58, 14.46, 46.56], [-7.14, 13.64, 46.22], [-5.23, 11.68, 46.23], [5.04, 5.05, 46.2], [-9.24, 11.71, 46.08], [-7.15, 8.29, 45.79], [-5.98, 14.8, 45.68], [-8.1, 12.65, 45.18], [-5.43, 11.5, 44.53], [-9.0, 13.65, 44.12], [-7.06, 11.8, 44.13], [-7.53, 8.35, 44.05], [-5.95, 14.94, 43.98], [-4.44, 12.64, 43.66], [-2.74, 12.68, 43.4], [-6.32, 9.1, 43.06], [-5.37, 13.83, 42.8], [-7.47, 11.73, 42.46], [-9.18, 11.69, 42.21], [-6.89, 10.21, 41.88], [-6.58, 13.08, 41.8], [-6.08, 16.54, 41.72], [-4.27, 14.58, 41.68], [-10.13, 10.56, 41.29], [-3.33, 13.58, 40.66], [-6.86, 10.04, 40.16], [-6.18, 12.97, 40.12], [-4.52, 12.54, 39.89], [-7.19, 11.63, 39.6], [-9.93, 10.76, 39.57], [-8.03, 8.87, 39.57], [-9.08, 13.52, 39.54], [-6.41, 14.43, 39.25], [-4.29, 11.08, 39.01], [-8.75, 11.93, 38.98], [-5.23, 15.47, 38.48], [-8.24, 8.66, 37.85], [-6.16, 16.47, 37.46], [-4.19, 14.65, 37.42], [-4.69, 11.19, 37.33], [-8.79, 12.1, 37.26], [-7.28, 9.8, 36.94], [-5.58, 9.84, 36.68], [-3.48, 11.94, 36.34], [-8.21, 10.99, 36.08], [-4.63, 14.57, 35.74], [-6.34, 14.53, 35.48], [-4.05, 13.05, 35.18], [-9.42, 10.25, 35.08], [-8.92, 13.69, 35.02], [-7.11, 11.74, 34.96], [-7.3, 13.39, 34.58], [-6.14, 10.77, 33.91], [-3.98, 12.9, 33.47], [-8.98, 10.15, 33.41], [-7.32, 9.71, 33.17], [-4.34, 14.5, 32.92], [-7.1, 13.6, 32.88], [-5.15, 11.78, 32.84], [5.02, 5.03, 32.63], [-9.23, 11.6, 32.53], [-7.09, 8.25, 32.27], [-5.9, 14.69, 32.33], [-8.05, 12.64, 31.69], [-5.42, 11.57, 31.1], [-8.98, 13.72, 30.8], [-7.02, 11.82, 30.69], [-7.55, 8.28, 30.62], [-5.98, 14.95, 30.61], [-4.43, 12.71, 30.08], [-2.69, 12.62, 29.98], [-5.3, 14.02, 29.37], [-0.15, 7.74, 49.06], [-0.93, 10.93, 48.35], [-2.55, 10.62, 48.87], [-0.33, 9.26, 48.54], [-5.87, 6.62, 48.7], [-4.98, 10.29, 48.56], [-3.52, 7.91, 48.18], [-3.54, 9.52, 47.91], [-2.37, 6.95, 47.38], [-0.31, 9.09, 46.73], [-4.85, 6.98, 47.46], [-3.58, 5.91, 46.75], [-0.8, 10.67, 46.56], [-3.35, 9.85, 46.22], [-1.44, 7.9, 46.23], [-2.53, 12.62, 46.2], [-5.46, 7.93, 46.08], [-3.36, 4.5, 45.79], [-2.19, 11.01, 45.68], [-4.31, 8.86, 45.18], [-1.64, 7.71, 44.53], [-5.21, 9.86, 44.12], [-3.27, 8.02, 44.13], [-3.74, 4.57, 44.05], [-2.16, 11.15, 43.98], [-0.66, 8.85, 43.66], [1.05, 8.89, 43.4], [-2.53, 5.31, 43.06], [-1.58, 10.04, 42.8], [-3.68, 7.95, 42.46], [-5.39, 7.91, 42.21], [-3.11, 6.42, 41.88], [-2.79, 9.3, 41.8], [-2.3, 12.75, 41.72], [-0.48, 10.8, 41.68], [-6.34, 6.77, 41.29], [0.45, 9.79, 40.66], [-3.07, 6.25, 40.16], [-2.4, 9.18, 40.12], [-0.73, 8.75, 39.89], [-3.41, 7.85, 39.6], [-6.14, 6.98, 39.57], [-4.24, 5.08, 39.57], [-5.3, 9.74, 39.54], [-2.63, 10.65, 39.25], [-0.51, 7.29, 39.01], [-4.97, 8.14, 38.98], [-1.44, 11.68, 38.48], [-4.45, 4.88, 37.85], [-2.38, 12.69, 37.46], [-0.4, 10.86, 37.42], [-0.9, 7.41, 37.33], [-5.0, 8.31, 37.26], [-3.5, 6.01, 36.94], [-1.79, 6.05, 36.68], [0.31, 8.15, 36.34], [-4.42, 7.2, 36.08], [-0.84, 10.79, 35.74], [-2.55, 10.75, 35.48], [-0.26, 9.26, 35.17], [-5.64, 6.46, 35.09], [-5.14, 9.93, 35.01], [-3.32, 7.95, 34.98], [-3.51, 9.6, 34.6], [-2.39, 6.94, 33.93], [-0.25, 9.09, 33.44], [-5.23, 6.35, 33.41], [-3.57, 5.9, 33.19], [-0.58, 10.69, 32.9], [-3.3, 9.84, 32.92], [-1.41, 7.92, 32.87], [-2.42, 12.62, 32.88], [-5.43, 7.8, 32.51], [-3.36, 4.46, 32.25], [-2.15, 11.01, 32.34], [-4.27, 8.89, 31.77], [-1.63, 7.63, 31.16], [-5.15, 9.94, 30.81], [-3.14, 8.27, 30.66], [-3.88, 4.56, 30.64], [-2.31, 11.08, 30.62], [-0.79, 8.84, 30.16], [0.89, 8.98, 29.93], [-2.36, 9.57, 29.8], [3.63, 3.95, 49.06], [2.85, 7.14, 48.35], [1.24, 6.83, 48.87], [3.46, 5.48, 48.54], [-2.08, 2.84, 48.7], [-1.19, 6.5, 48.56], [0.27, 4.12, 48.18], [0.25, 5.73, 47.91], [1.41, 3.16, 47.38], [3.47, 5.3, 46.73], [-1.06, 3.2, 47.46], [0.2, 2.12, 46.75], [2.99, 6.89, 46.56], [0.43, 6.06, 46.22], [2.34, 4.11, 46.23], [1.25, 8.83, 46.2], [-1.67, 4.14, 46.08], [0.42, 0.72, 45.79], [1.6, 7.23, 45.68], [-0.53, 5.08, 45.18], [2.15, 3.92, 44.53], [-1.43, 6.08, 44.12], [0.51, 4.23, 44.13], [0.04, 0.78, 44.05], [1.63, 7.37, 43.98], [3.13, 5.07, 43.66], [4.83, 5.11, 43.4], [1.25, 1.53, 43.06], [2.2, 6.26, 42.8], [0.1, 4.16, 42.46], [-1.61, 4.12, 42.21], [0.68, 2.63, 41.88], [0.99, 5.51, 41.8], [1.49, 8.97, 41.72], [3.3, 7.01, 41.68], [-2.56, 2.98, 41.29], [4.24, 6.0, 40.66], [0.71, 2.47, 40.16], [1.39, 5.4, 40.12], [3.05, 4.97, 39.89], [0.38, 4.06, 39.6], [-2.36, 3.19, 39.57], [-0.46, 1.3, 39.57], [-1.51, 5.95, 39.54], [1.16, 6.86, 39.25], [3.28, 3.51, 39.01], [-1.18, 4.36, 38.98], [2.35, 7.9, 38.48], [-0.67, 1.09, 37.85], [1.41, 8.9, 37.46], [3.38, 7.08, 37.42], [2.88, 3.62, 37.33], [-1.21, 4.53, 37.26], [0.29, 2.23, 36.94], [1.99, 2.27, 36.68], [4.09, 4.37, 36.34], [-0.64, 3.42, 36.08], [2.94, 7.0, 35.74], [1.23, 6.96, 35.48], [3.57, 5.5, 35.16], [-1.86, 2.67, 35.09], [-1.35, 6.13, 35.0], [0.46, 4.2, 34.99], [0.27, 5.84, 34.52], [1.39, 3.18, 34.0], [3.5, 5.34, 33.47], [-1.49, 2.57, 33.41], [0.2, 2.13, 33.26], [3.17, 6.91, 32.86], [0.47, 6.01, 32.77], [2.37, 4.16, 32.96], [1.29, 8.77, 32.77], [-1.72, 3.98, 32.51], [0.53, 0.77, 32.3], [1.61, 7.2, 32.17], [-0.57, 4.99, 31.67], [2.08, 3.94, 31.27], [-1.53, 6.03, 30.77], [0.49, 4.09, 30.75], [-0.05, 0.85, 30.69], [1.55, 7.38, 30.37], [3.07, 5.13, 30.45], [4.71, 5.16, 30.77], [2.33, 6.22, 29.36]], "relaxed_positions_A": [[2.2, 5.09, 8.78], [-0.95, 7.68, 6.94], [4.33, 4.4, 8.04], [-3.67, 6.54, 8.16], [-2.01, 4.74, 8.17], [1.36, 7.19, 8.19], [-2.69, 8.42, 9.37], [-5.53, 5.64, 9.55], [-2.83, 2.93, 9.56], [-0.18, 5.69, 9.54], [1.36, 9.81, 11.03], [-1.32, 1.53, 10.84], [1.36, 4.11, 10.85], [-1.36, 7.23, 11.02], [0.0, 2.84, 12.41], [-2.84, 5.68, 12.41], [0.0, 8.52, 12.41], [2.84, 5.68, 12.41], [1.32, 1.47, 13.89], [-1.32, 9.88, 13.89], [1.32, 7.15, 13.89], [-1.32, 4.21, 13.89], [-5.68, 5.68, 15.24], [-2.84, 8.52, 15.24], [0.0, 5.68, 15.24], [-2.84, 2.84, 15.24], [-1.47, 7.0, 16.6], [1.47, 4.36, 16.6], [4.21, 7.0, 16.6], [-4.21, 4.36, 16.6], [2.84, 5.68, 18.08], [0.0, 8.52, 18.08], [-2.84, 5.68, 18.08], [0.0, 2.84, 18.08], [4.16, 4.31, 19.55], [-4.16, 7.04, 19.55], [-1.52, 4.31, 19.55], [1.52, 7.04, 19.55], [-2.84, 8.52, 20.91], [-5.68, 5.68, 20.91], [2.84, 8.52, 20.91], [0.0, 5.68, 20.91], [1.37, 9.84, 22.27], [-1.37, 1.52, 22.27], [1.37, 4.16, 22.27], [-1.37, 7.2, 22.27], [0.15, 2.68, 23.73], [-2.88, 5.69, 23.74], [0.01, 8.53, 23.66], [2.85, 5.69, 23.72], [1.41, 1.55, 25.44], [-1.36, 9.74, 25.15], [1.24, 7.13, 25.13], [-1.36, 4.05, 25.04], [-0.02, 0.03, 26.79], [-2.83, 8.19, 26.52], [-0.18, 5.65, 26.32], [2.76, 8.53, 26.45], [-1.5, 6.77, 27.84], [1.38, 4.64, 27.79], [4.02, 7.14, 28.0], [-4.24, 4.32, 27.88], [-2.75, 5.46, 29.39], [0.73, 2.35, 29.47], [-3.47, 10.76, 8.78], [-6.63, 13.36, 6.94], [-1.35, 10.08, 8.04], [-9.35, 12.22, 8.16], [-7.69, 10.42, 8.17], [-4.32, 12.87, 8.19], [-8.37, 14.1, 9.37], [-11.21, 11.32, 9.55], [-8.51, 8.61, 9.56], [-5.86, 11.37, 9.54], [-4.32, 15.48, 11.03], [-7.0, 7.21, 10.84], [-4.31, 9.79, 10.85], [-7.03, 12.91, 11.02], [-5.68, 8.52, 12.41], [-8.52, 11.36, 12.41], [-5.68, 14.2, 12.41], [-2.84, 11.36, 12.41], [-4.36, 7.15, 13.89], [-7.0, 15.56, 13.89], [-4.36, 12.83, 13.89], [-7.0, 9.88, 13.89], [-11.36, 11.36, 15.24], [-8.52, 14.2, 15.24], [-5.68, 11.36, 15.24], [-8.52, 8.52, 15.24], [-7.15, 12.68, 16.6], [-4.21, 10.04, 16.6], [-1.47, 12.68, 16.6], [-9.88, 10.04, 16.6], [-2.84, 11.36, 18.08], [-5.68, 14.2, 18.08], [-8.52, 11.36, 18.08], [-5.68, 8.52, 18.08], [-1.52, 9.99, 19.55], [-9.84, 12.72, 19.55], [-7.2, 9.99, 19.55], [-4.16, 12.72, 19.55], [-8.52, 14.2, 20.91], [-11.36, 11.36, 20.91], [-2.84, 14.2, 20.91], [-5.68, 11.36, 20.91], [-4.31, 15.52, 22.27], [-7.04, 7.2, 22.27], [-4.31, 9.84, 22.27], [-7.04, 12.87, 22.27], [-5.71, 8.56, 23.73], [-8.53, 11.39, 23.81], [-5.61, 14.12, 23.73], [-2.84, 11.35, 23.77], [-4.52, 7.07, 25.18], [-6.83, 15.7, 25.12], [-4.49, 12.65, 25.25], [-7.05, 9.83, 25.28], [-0.16, 11.23, 26.57], [2.96, 3.23, 26.56], [-6.06, 11.03, 27.12], [-3.02, 14.12, 26.48], [-6.82, 13.19, 27.81], [-3.61, 9.97, 27.9], [-1.55, 12.73, 27.88], [-9.82, 9.98, 28.09], [-7.99, 11.38, 29.01], [-6.4, 9.39, 29.22], [-3.93, 11.53, 49.09], [-4.71, 14.72, 48.38], [-6.33, 14.41, 48.9], [-4.11, 13.06, 48.56], [-9.65, 10.42, 48.73], [2.6, 2.73, 48.58], [-7.29, 11.7, 48.21], [-7.32, 13.31, 47.94], [-6.15, 10.74, 47.41], [-4.09, 12.88, 46.76], [-8.63, 10.78, 47.49], [-7.36, 9.7, 46.78], [-4.58, 14.47, 46.59], [-7.13, 13.64, 46.25], [-5.22, 11.69, 46.25], [5.05, 5.06, 46.23], [-9.24, 11.72, 46.11], [-7.14, 8.3, 45.82], [-5.97, 14.81, 45.71], [-8.09, 12.66, 45.21], [-5.42, 11.5, 44.56], [-8.99, 13.66, 44.15], [-7.05, 11.81, 44.15], [-7.52, 8.36, 44.08], [-5.94, 14.95, 44.01], [-4.44, 12.65, 43.68], [-2.73, 12.69, 43.43], [-6.31, 9.11, 43.09], [-5.36, 13.84, 42.83], [-7.46, 11.74, 42.49], [-9.17, 11.7, 42.23], [-6.89, 10.22, 41.91], [-6.57, 13.09, 41.83], [-6.08, 16.55, 41.75], [-4.26, 14.59, 41.71], [-10.12, 10.57, 41.32], [-3.33, 13.58, 40.68], [-6.85, 10.05, 40.19], [-6.18, 12.98, 40.15], [-4.51, 12.55, 39.92], [-7.19, 11.64, 39.63], [-9.92, 10.77, 39.6], [-8.02, 8.88, 39.6], [-9.08, 13.53, 39.57], [-6.41, 14.44, 39.27], [-4.29, 11.09, 39.04], [-8.75, 11.94, 39.0], [-5.22, 15.48, 38.51], [-8.23, 8.67, 37.88], [-6.16, 16.48, 37.49], [-4.18, 14.66, 37.44], [-4.68, 11.2, 37.36], [-8.78, 12.11, 37.29], [-7.28, 9.81, 36.96], [-5.57, 9.85, 36.71], [-3.47, 11.95, 36.37], [-8.2, 11.0, 36.11], [-4.62, 14.58, 35.77], [-6.33, 14.54, 35.51], [-4.05, 13.06, 35.2], [-9.41, 10.25, 35.11], [-8.92, 13.71, 35.05], [-7.11, 11.75, 34.98], [-7.29, 13.4, 34.61], [-6.14, 10.78, 33.93], [-3.98, 12.91, 33.49], [-8.97, 10.16, 33.44], [-7.32, 9.72, 33.18], [-4.34, 14.51, 32.95], [-7.09, 13.61, 32.91], [-5.15, 11.79, 32.86], [5.03, 5.04, 32.64], [-9.22, 11.61, 32.55], [-7.09, 8.27, 32.27], [-5.89, 14.69, 32.35], [-8.04, 12.65, 31.72], [-5.42, 11.58, 31.12], [-8.98, 13.73, 30.85], [-7.02, 11.85, 30.7], [-7.54, 8.29, 30.62], [-5.98, 14.95, 30.63], [-4.43, 12.72, 30.08], [-2.69, 12.63, 29.99], [-5.32, 14.02, 29.38], [-0.15, 7.75, 49.09], [-0.93, 10.94, 48.38], [-2.54, 10.63, 48.9], [-0.32, 9.27, 48.56], [-5.86, 6.63, 48.73], [-4.97, 10.3, 48.58], [-3.51, 7.92, 48.21], [-3.53, 9.53, 47.94], [-2.37, 6.96, 47.41], [-0.3, 9.1, 46.76], [-4.84, 6.99, 47.49], [-3.58, 5.92, 46.78], [-0.79, 10.68, 46.59], [-3.35, 9.86, 46.25], [-1.44, 7.91, 46.25], [-2.53, 12.63, 46.23], [-5.45, 7.94, 46.11], [-3.36, 4.51, 45.82], [-2.18, 11.02, 45.71], [-4.31, 8.87, 45.21], [-1.63, 7.72, 44.56], [-5.21, 9.87, 44.15], [-3.26, 8.03, 44.15], [-3.74, 4.58, 44.08], [-2.15, 11.16, 44.01], [-0.65, 8.86, 43.68], [1.05, 8.9, 43.43], [-2.53, 5.32, 43.09], [-1.58, 10.05, 42.83], [-3.68, 7.96, 42.49], [-5.38, 7.92, 42.23], [-3.1, 6.43, 41.91], [-2.79, 9.31, 41.83], [-2.29, 12.76, 41.75], [-0.48, 10.81, 41.71], [-6.34, 6.78, 41.32], [0.46, 9.8, 40.68], [-3.07, 6.26, 40.19], [-2.39, 9.19, 40.15], [-0.73, 8.76, 39.92], [-3.4, 7.86, 39.63], [-6.13, 6.99, 39.6], [-4.24, 5.09, 39.6], [-5.29, 9.75, 39.57], [-2.62, 10.66, 39.27], [-0.5, 7.3, 39.04], [-4.96, 8.15, 39.0], [-1.43, 11.69, 38.51], [-4.44, 4.89, 37.88], [-2.37, 12.7, 37.49], [-0.4, 10.87, 37.44], [-0.9, 7.42, 37.36], [-4.99, 8.32, 37.29], [-3.49, 6.02, 36.96], [-1.78, 6.06, 36.71], [0.31, 8.16, 36.37], [-4.42, 7.21, 36.11], [-0.84, 10.8, 35.77], [-2.55, 10.76, 35.51], [-0.25, 9.27, 35.18], [-5.62, 6.46, 35.11], [-5.13, 9.95, 35.03], [-3.32, 7.97, 35.0], [-3.5, 9.62, 34.62], [-2.39, 6.96, 33.96], [-0.24, 9.11, 33.46], [-5.23, 6.36, 33.43], [-3.57, 5.91, 33.2], [-0.57, 10.71, 32.92], [-3.3, 9.85, 32.93], [-1.4, 7.93, 32.89], [-2.42, 12.63, 32.88], [-5.43, 7.81, 32.51], [-3.34, 4.48, 32.26], [-2.15, 11.02, 32.35], [-4.27, 8.91, 31.78], [-1.63, 7.65, 31.17], [-5.15, 9.95, 30.81], [-3.13, 8.29, 30.67], [-3.85, 4.57, 30.64], [-2.3, 11.09, 30.63], [-0.78, 8.85, 30.18], [0.9, 8.99, 29.96], [-2.34, 9.58, 29.8], [3.64, 3.96, 49.09], [2.86, 7.15, 48.38], [1.24, 6.84, 48.9], [3.47, 5.49, 48.56], [-2.08, 2.85, 48.73], [-1.19, 6.51, 48.58], [0.28, 4.13, 48.21], [0.25, 5.74, 47.94], [1.42, 3.17, 47.41], [3.48, 5.31, 46.76], [-1.06, 3.21, 47.49], [0.21, 2.13, 46.78], [2.99, 6.9, 46.59], [0.44, 6.07, 46.25], [2.35, 4.12, 46.25], [1.26, 8.84, 46.23], [-1.67, 4.15, 46.11], [0.43, 0.73, 45.82], [1.6, 7.24, 45.71], [-0.52, 5.09, 45.21], [2.15, 3.93, 44.56], [-1.42, 6.09, 44.15], [0.52, 4.24, 44.15], [0.05, 0.79, 44.08], [1.63, 7.38, 44.01], [3.13, 5.08, 43.68], [4.84, 5.12, 43.43], [1.26, 1.54, 43.09], [2.21, 6.27, 42.83], [0.11, 4.17, 42.49], [-1.6, 4.13, 42.23], [0.68, 2.64, 41.91], [1.0, 5.52, 41.83], [1.5, 8.98, 41.75], [3.31, 7.02, 41.71], [-2.55, 2.99, 41.32], [4.24, 6.01, 40.68], [0.72, 2.48, 40.19], [1.39, 5.41, 40.15], [3.06, 4.98, 39.92], [0.38, 4.07, 39.63], [-2.35, 3.2, 39.6], [-0.45, 1.31, 39.6], [-1.51, 5.96, 39.57], [1.16, 6.87, 39.27], [3.29, 3.52, 39.04], [-1.17, 4.37, 39.0], [2.35, 7.91, 38.51], [-0.66, 1.1, 37.88], [1.41, 8.91, 37.49], [3.39, 7.09, 37.44], [2.89, 3.63, 37.36], [-1.21, 4.54, 37.29], [0.29, 2.24, 36.96], [2.0, 2.28, 36.71], [4.1, 4.38, 36.37], [-0.63, 3.43, 36.11], [2.95, 7.01, 35.77], [1.24, 6.97, 35.51], [3.58, 5.51, 35.18], [-1.85, 2.68, 35.11], [-1.34, 6.14, 35.02], [0.46, 4.21, 35.01], [0.28, 5.85, 34.55], [1.39, 3.19, 34.02], [3.51, 5.36, 33.49], [-1.48, 2.58, 33.43], [0.2, 2.14, 33.27], [3.17, 6.93, 32.88], [0.47, 6.02, 32.79], [2.37, 4.17, 32.98], [1.29, 8.8, 32.76], [-1.71, 3.99, 32.52], [0.55, 0.79, 32.31], [1.61, 7.21, 32.18], [-0.56, 5.0, 31.68], [2.08, 3.95, 31.29], [-1.54, 6.04, 30.79], [0.5, 4.11, 30.74], [-0.04, 0.87, 30.7], [1.56, 7.39, 30.38], [3.08, 5.13, 30.44], [4.72, 5.16, 30.78], [2.34, 6.22, 29.37]], "largest_force_eV_per_A": 0.052}, "notes_on_the_results": {"known_limit": "Our DFT code often warns that a k-mesh, which is shifted off Γ, lacks the crystal's symmetry. For 107 bulk crystals with that warning, the HSE06 gaps were within 0.1 eV of VASP's. Its effect on the slabs is untested. ", "warnings": ["The slab of Cu₂ZnSnSe₄ carries a field, by which its levels are put 0.13 eV higher at the interface than in its middle. The values are less sure for that.", "Alone, the slab of Cu₂ZnSnSe₄ has states deep in its gap, as a face that isn't fully reconstructed does. Its bare levels, the dipole and the work may therefore be far from a real surface's, and so may the line-up where the crystals hardly bond.", "r²SCAN all but closes Cu₂ZnSnSe₄'s gap, so its edges are less sure.", "Alone, the slab of Si₃N₄ has states deep in its gap, as a face that isn't fully reconstructed does. Its bare levels, the dipole and the work may therefore be far from a real surface's, and so may the line-up where the crystals hardly bond.", "The joined cell has next to no gap in r²SCAN, so the offsets depend on how the states there are filled.", "Alone, the slab of Cu₂ZnSnSe₄ has rearranged, moving an atom of Sn by 1.5 Å. Its bare levels are that slab's, and the work is measured against it."]}, "run_times": ["structure search with the learned potential PET-MAD and D3 (380 atoms): 1,818 s on 16 vCPUs (AMD EPYC).", "r²SCAN+rVV10 potentials and edges of a bulk crystal in our DFT code, 2 runs (8 to 28 atoms): 8 to 9 s each on 16 vCPUs (AMD EPYC).", "HSE06 band edges of a bulk crystal in our DFT code, 2 runs (8 to 28 atoms): 12 to 23 s each on 16 vCPUs (AMD EPYC, Intel Xeon).", "r²SCAN+rVV10 relaxation of a slab in our DFT code, 7 runs (128 to 380 atoms): 152 to 6,701 s each on 16 vCPUs (AMD EPYC, Intel Xeon).", "r²SCAN+rVV10 single point of a slab in our DFT code, 3 runs (380 atoms): 653 to 1,465 s each on 60 vCPUs (Intel Xeon).", "r²SCAN+rVV10 single point of a slab in our DFT code, 4 runs (128 to 252 atoms): 219 to 337 s each on 16 vCPUs (Intel Xeon)."]}